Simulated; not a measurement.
{"material": "P6₃/mmc Zr₃Al₃C₅(0001) on C2/c Y₂SiO₅(20-1)", "family": "metals on semiconductors and insulators", "design": {"substrate": "Y2SiO5", "film": "Zr3Al3C5", "fit": 1}, "method": "One abrupt interface between two stoichiometric slabs in vacuum, at 0 K, with the film strained to the substrate. Indices are on the axes of each space group's standard setting. Each crystal was relaxed beforehand in r²SCAN+rVV10 in VASP. The learned potential PET-MAD ranked its faces and endings, and with D3 chose the arrangement, and but for magnetic metals and some other magnets set the film's thinning and inner displacements and each slab's far face, which DFT holds as they are. r²SCAN+rVV10 in our DFT code (PAW, 480 eV, dipole correction) relaxed up to 6 Å on each side of the interface, and the same atoms of each slab alone, for up to three pairs of endings. The values are those of the pair with the highest work of separation less the cost of its two cuts, which is the potential's less what the bare slabs gain in DFT. Band edges are those of the unstrained bulk crystals in HSE06, plus any spin–orbit shift from r²SCAN in VASP, lined up by the atoms' potentials in each slab's middle, and followed to the interface along any field there.", "check_against_measurements": {"summary": "The barriers were compared with published measurements on 249 pairs, whatever face was measured and with a pair's two barriers related by its measured gap, and were 0.45 eV off for electrons and 0.53 for holes (root mean square), with the largest misses on wide gaps. Their differences between two substrates under one metal beat predicting none, though for electrons only narrowly without the gaps of over 5 eV, but those between two metals on one substrate didn't: they were 0.44 eV off against 0.38, though 70% of those measured at 0.2 eV or more had the right sign. The works were compared with those of 62 pairs, mostly from liquid drops on ceramics or glass and then raised by 28% (the median by which the solid metals' calculated surface energies exceed their liquids' measured surface tensions), and were 0.76 J/m² too high on average, most of all on nitrides, SiC and diamond, and their differences were worse than predicting none (1.04 against 0.54 J/m²). The dipole is unchecked. Where two metals' barriers were calculated to differ by 0.65 eV or more, the measured difference was typically a third of that, so a ranking of metals is the calculation's, and may not hold in real contacts. The 25 electron barriers that were calculated at 0.6 eV or less, with 1.5 eV or more for holes, were 0.5 eV too low on average. About a fifth of the library was added after this comparison: most of its magnets, ordered alloys and semimetals, every crystal of over 24 atoms, and those with Pr, Nd or a noble gas. Eleven electron barriers with those metals, seven of them Cr's, were then 0.77 eV off, or 0.43 without Cr on BN, which was 2.2 eV too low. Three more were stopped unfinished.", "properties": {"electron barrier": {"bar": "missed, with an error in a change of substrate of 0.63 eV, against a bar of 0.40 and 1.31 for predicting no change", "least_change_taken_as_resolved": "0.65 eV"}, "hole barrier": {"bar": "missed, with an error in a change of substrate of 0.80 eV, against a bar of 0.40 and 1.71 for predicting no change", "least_change_taken_as_resolved": "0.8 eV"}}, "failed": {"a barrier's change between two metals on one substrate": "an error of 0.44 eV, against a bar of 0.40 and 0.38 for predicting no change", "work of separation": "an error in a change of 1.04 J/m², against a bar of 0.45 and 0.54 for predicting no change"}}, "known_limit": "Against measurements of liquid metals on crystals with a gap, this method's works of separation did worse than predicting no change. They are those of ideal, clean faces, and can be many times the measured ones, above all on diamond, SiC and nitrides. Our DFT code often warns that a k-mesh, which is shifted off Γ, lacks the crystal's symmetry. For 107 bulk crystals with that warning, the HSE06 gaps were within 0.1 eV of VASP's. Its effect on the slabs is untested.", "warnings": ["Only those faces of Y₂SiO₅ that have small cells were tried, so it may have one of lower energy.", "Nothing tests how far the two crystals would react in time, or whether this interface could be grown. Other faces, endings or oxygen contents can give very different values."], "caution": "Some of these results are doubtful; see the notes after them.", "substrate": {"formula": "Y2SiO5", "space_group": "C2/c", "lattice_lengths_A": [14.412, 6.704, 10.377], "face": "(20-1)", "cells_in_the_ending": 1, "outer_planes_before_relaxing": "O, YO at 1.0 Å, YSiO₂ at 1.5 Å, O at 1.6 Å", "on_the_relaxed_bare_face": "each element's outermost atom lies at a depth of 0.0 Å for O, 0.9 Å for Y and 1.1 Å for Si", "hse06_gap_eV": 6.56, "r2scan_rvv10_gap_without_spin_orbit_coupling_eV": 5.42, "spin_orbit_coupling_included": true, "bare_ionisation_energy_eV": 7.45, "bare_electron_affinity_eV": 0.89}, "film": {"formula": "Zr3Al3C5", "space_group": "P6_3/mmc", "lattice_lengths_A": [3.344, 3.344, 27.586], "face": "(0001)", "cells_in_the_ending": 1, "outer_planes_before_relaxing": "Al, C at 0.7 Å, Zr at 2.3 Å", "on_the_relaxed_bare_face": "each element's outermost atom lies at a depth of 0.0 Å for Al, 0.5 Å for C and 2.2 Å for Zr", "note": "The lattice lengths are the unstrained crystal's, and the bare levels the strained film's.", "bare_work_function_eV": 2.78}, "fit": "12 cells of Zr₃Al₃C₅(0001) on 2 of Y₂SiO₅(20-1), with [11-20] along [010], in 119.8 Å² and 324 atoms; the film is strained by +2.9% and +0.2% in the plane and −0.8% along its normal", "values": {"electron_barrier_eV": 1.64, "hole_barrier_eV": 4.92, "work_of_separation_J_per_m2": 1.51, "shortest_distance_across_A": 1.77, "interface_dipole_eV": 0.26}, "standard_errors": {}, "definitions": {"electron_barrier_eV": "The substrate's conduction edge less the Fermi level.", "hole_barrier_eV": "The Fermi level less the substrate's valence edge.", "work_of_separation_J_per_m2": "The energy to part the interface into two relaxed slabs, with the film still strained.", "shortest_distance_across_A": "The shortest distance between an atom of the substrate and one of the film.", "interface_dipole_eV": "How far joining raises the film's levels against the substrate's, from where a common vacuum level puts them."}, "search": ["the learned potential PET-MAD, with D3's dispersion, relaxed 32 placings of 2 pairs of endings, and has a work of separation of 1.51 J/m² for this one", "Y₂SiO₅ ends, before relaxing and in one cell of its face, in O, YO at 1.0 Å, YSiO₂ at 1.5 Å, O at 1.6 Å", "Zr₃Al₃C₅ ends, before relaxing and in one cell of its face, in Al, C at 0.7 Å, Zr at 2.3 Å"], "other_endings": ["in the same DFT with Zr₃Al₃C₅ ending in AlC, Al at 2.0 Å, C at 2.7 Å, which ranks 0.46 J/m² behind: electron barrier 2.64 eV, hole barrier 3.92 eV, dipole +1.07 eV and work of separation 1.02 J/m², with a bare work function of 4.60 eV for Zr₃Al₃C₅ and C–O nearest across (its joined cell's furthest atom, of O, moved 1.36 Å; less sure, for a rearranged joined cell)"], "bonding": "shortest distance across 1.77 Å (Al–O, the film's atom first); contacts within 1.17 times their covalent radii and 0.7 Å of both atoms' shortest: Al–O 5.8 per nm² at 1.77–2.07 Å, C–Y 0.8 per nm² at 2.53 Å, Al–Y 5.8 per nm² at 2.92–3.60 Å", "structure": {"cell_A": [[6.704, 0.0, 0.0], [0.0, 17.875, 0.0], [0.0, 0.0, 48.0]], "symbols": "O O Y O Si Y O O O O Y Si O Y O O O O Y O Si Y O O O O Y Si O Y O O O O Y O Si Y O O O O Y Si O Y O O O O Y O Si Y O O O O Y Si O Y O O O O Y O Si Y O O O O Y Si O Y O O O O Y O Si Y O O O O Y Si O Y O O O O Y O Si Y O O O O Y Si O Y O O O O Y O Si Y O O O O Y Si O Y O O O O Y O Si Y O O O O Y Si O Y O O O O Y O Si Y O O O O Y Si O Y O O O O Y O Si Y O O O O Y Si O Y O O O O Y O Si Y O O O O Y Si O Y O O Al C Al C Zr C Zr C Zr C Al Al C Al C Zr C Zr C Zr C Al Al C Al C Zr C Zr C Zr C Al Al C Al C Zr C Zr C Zr C Al Al C Al C Zr C Zr C Zr C Al Al C Al C Zr C Zr C Zr C Al Al C Al C Zr C Zr C Zr C Al Al C Al C Zr C Zr C Zr C Al Al C Al C Zr C Zr C Zr C Al Al C Al C Zr C Zr C Zr C Al Al C Al C Zr C Zr C Zr C Al Al C Al C Zr C Zr C Zr C Al", "substrate_atoms": 192, "positions_from_the_learned_potential_A": [[3.13, 0.92, 6.98], [0.35, 5.81, 7.53], [4.96, 5.24, 7.92], [4.93, 7.51, 7.94], [2.76, 1.95, 8.13], [0.36, 7.99, 8.11], [2.53, 8.72, 8.36], [3.58, 3.39, 8.01], [3.18, 6.13, 8.95], [3.43, 1.19, 9.46], [5.62, 1.94, 9.0], [3.66, 7.71, 8.93], [1.22, 2.35, 8.6], [1.45, 4.76, 9.09], [5.94, 4.15, 9.47], [0.81, 6.86, 10.08], [4.19, 8.21, 10.37], [6.09, 1.83, 11.03], [1.71, 1.26, 11.18], [1.45, 3.86, 11.36], [0.59, 7.22, 11.64], [5.89, 4.04, 11.7], [3.84, 4.97, 11.8], [6.63, 8.68, 11.91], [3.36, 2.42, 12.26], [6.27, 6.15, 12.29], [4.2, 7.12, 12.38], [2.74, 3.92, 12.39], [1.94, 7.29, 12.59], [5.06, 0.92, 12.78], [0.65, 0.38, 12.99], [5.72, 2.97, 13.65], [2.37, 4.36, 13.9], [4.0, 6.96, 14.57], [1.71, 6.41, 14.77], [5.29, 0.04, 14.97], [6.09, 3.41, 15.16], [0.85, 0.22, 15.18], [2.91, 1.18, 15.26], [0.01, 4.91, 15.3], [6.7, 7.56, 15.8], [0.44, 2.36, 15.83], [2.5, 3.32, 15.92], [3.96, 0.13, 15.93], [4.77, 3.5, 16.13], [4.99, 6.06, 16.32], [2.7, 5.52, 16.53], [4.33, 8.11, 17.19], [4.33, 0.57, 17.44], [2.7, 3.16, 18.11], [4.99, 2.62, 18.31], [4.77, 5.18, 18.51], [3.96, 8.55, 18.7], [2.5, 5.36, 18.72], [0.44, 6.33, 18.8], [6.7, 1.12, 18.83], [0.01, 3.77, 19.34], [2.91, 7.5, 19.37], [0.85, 8.47, 19.46], [6.09, 5.27, 19.47], [5.29, 8.64, 19.67], [1.71, 2.27, 19.86], [4.0, 1.73, 20.07], [2.37, 4.32, 20.73], [5.72, 5.71, 20.98], [0.65, 8.31, 21.64], [5.06, 7.76, 21.85], [1.94, 1.39, 22.05], [2.77, 4.79, 22.21], [4.2, 1.6, 22.2], [6.28, 2.53, 22.45], [3.35, 6.3, 22.32], [3.43, 8.89, 23.04], [3.82, 3.75, 22.92], [5.88, 4.71, 23.0], [0.65, 1.47, 23.05], [1.46, 4.88, 23.23], [1.64, 7.42, 23.36], [6.06, 6.87, 23.67], [4.17, 0.47, 24.11], [1.06, 1.9, 24.55], [6.33, 4.53, 25.23], [1.76, 3.92, 25.33], [1.5, 6.94, 25.58], [3.93, 0.99, 25.6], [5.91, 6.69, 25.89], [3.43, 7.63, 27.29], [3.37, 2.52, 25.79], [3.78, 5.59, 25.62], [5.86, 9.03, 26.07], [0.77, 0.7, 26.41], [2.68, 6.37, 26.54], [5.36, 1.12, 26.3], [5.21, 3.43, 26.66], [0.48, 2.64, 27.35], [1.92, 5.18, 27.35], [6.48, 9.86, 6.98], [3.7, 14.74, 7.53], [1.61, 14.17, 7.92], [1.58, 16.45, 7.94], [6.11, 10.89, 8.13], [3.71, 16.93, 8.11], [5.88, 17.66, 8.36], [0.23, 12.32, 8.01], [6.53, 15.07, 8.95], [0.08, 10.12, 9.46], [2.27, 10.87, 9.0], [0.31, 16.64, 8.93], [4.58, 11.28, 8.6], [4.8, 13.7, 9.09], [2.59, 13.08, 9.47], [4.16, 15.8, 10.08], [0.84, 17.15, 10.37], [2.74, 10.77, 11.03], [5.07, 10.2, 11.18], [4.8, 12.8, 11.36], [3.94, 16.16, 11.64], [2.54, 12.97, 11.7], [0.49, 13.9, 11.8], [3.28, 17.62, 11.91], [0.01, 11.36, 12.26], [2.91, 15.09, 12.29], [0.85, 16.05, 12.38], [6.09, 12.86, 12.39], [5.29, 16.23, 12.59], [1.71, 9.86, 12.78], [4.0, 9.31, 12.99], [2.37, 11.91, 13.65], [5.72, 13.3, 13.9], [0.65, 15.89, 14.57], [5.06, 15.35, 14.77], [1.94, 8.98, 14.97], [2.74, 12.34, 15.16], [4.2, 9.15, 15.18], [6.27, 10.12, 15.26], [3.36, 13.85, 15.3], [3.34, 16.5, 15.8], [3.79, 11.29, 15.83], [5.86, 12.26, 15.92], [0.61, 9.07, 15.93], [1.41, 12.44, 16.13], [1.64, 15.0, 16.32], [6.06, 14.46, 16.53], [0.98, 17.05, 17.19], [0.98, 9.51, 17.44], [6.06, 12.1, 18.11], [1.64, 11.56, 18.31], [1.41, 14.12, 18.51], [0.61, 17.49, 18.7], [5.86, 14.3, 18.72], [3.79, 15.26, 18.8], [3.34, 10.05, 18.83], [3.36, 12.71, 19.34], [6.27, 16.44, 19.37], [4.2, 17.4, 19.46], [2.74, 14.21, 19.47], [1.94, 17.58, 19.67], [5.06, 11.21, 19.86], [0.65, 10.66, 20.07], [5.72, 13.26, 20.73], [2.37, 14.65, 20.98], [4.0, 17.24, 21.64], [1.71, 16.7, 21.85], [5.29, 10.33, 22.05], [6.11, 13.65, 22.24], [0.85, 10.52, 22.22], [2.91, 11.41, 22.25], [0.01, 15.17, 22.37], [0.05, 17.83, 23.01], [0.51, 12.64, 22.85], [2.54, 13.61, 22.97], [3.96, 10.43, 22.98], [4.78, 13.63, 23.2], [5.0, 16.32, 23.28], [2.77, 15.77, 23.67], [1.26, 9.57, 24.49], [4.2, 10.94, 24.5], [2.7, 13.46, 25.23], [4.89, 12.85, 25.51], [5.13, 15.17, 25.32], [0.4, 10.06, 25.78], [2.93, 15.7, 25.92], [0.71, 16.29, 26.17], [0.02, 11.63, 25.62], [6.46, 14.05, 27.22], [2.87, 0.01, 26.32], [3.64, 9.67, 26.21], [6.06, 15.54, 26.61], [1.54, 10.29, 27.05], [1.61, 12.66, 26.88], [4.31, 11.39, 27.24], [5.03, 16.47, 27.41], [1.63, 7.0, 41.02], [6.66, 5.99, 40.84], [6.66, 6.0, 38.87], [1.63, 6.99, 38.0], [1.63, 4.99, 36.59], [6.66, 5.99, 35.35], [1.64, 6.99, 33.97], [1.65, 4.99, 32.62], [6.67, 6.0, 31.37], [1.63, 6.97, 29.8], [1.67, 4.99, 29.11], [3.3, 4.03, 41.02], [1.63, 3.01, 40.84], [1.63, 3.02, 38.87], [3.31, 4.01, 38.0], [3.31, 2.01, 36.59], [1.63, 3.01, 35.35], [3.32, 4.01, 33.97], [3.33, 2.02, 32.59], [1.65, 3.08, 31.4], [3.37, 3.98, 29.75], [3.36, 2.0, 29.27], [4.98, 7.0, 41.02], [3.3, 5.99, 40.84], [3.31, 6.0, 38.87], [4.99, 6.99, 38.0], [4.98, 4.99, 36.59], [3.31, 5.99, 35.35], [4.98, 7.0, 33.97], [4.99, 5.0, 32.62], [3.34, 6.0, 31.35], [4.98, 7.0, 29.95], [5.12, 5.16, 29.05], [6.66, 4.03, 41.02], [4.98, 3.01, 40.84], [4.99, 3.02, 38.87], [6.66, 4.01, 38.0], [6.66, 2.01, 36.59], [4.98, 3.01, 35.35], [6.67, 4.01, 33.98], [6.69, 2.02, 32.57], [5.03, 3.08, 31.33], [0.02, 4.07, 29.89], [0.11, 2.17, 29.09], [1.63, 1.05, 41.02], [6.66, 0.03, 40.84], [6.66, 0.04, 38.87], [1.63, 1.03, 38.0], [1.63, 16.91, 36.59], [6.66, 0.03, 35.35], [1.64, 1.03, 33.96], [1.63, 16.91, 32.58], [6.65, 0.06, 31.34], [1.68, 0.97, 29.61], [1.67, 16.87, 29.24], [3.3, 15.94, 41.02], [1.63, 14.93, 40.84], [1.63, 14.93, 38.87], [3.31, 15.92, 38.0], [3.31, 13.93, 36.59], [1.63, 14.93, 35.35], [3.31, 15.91, 33.97], [3.29, 13.91, 32.56], [1.63, 14.95, 31.36], [3.32, 15.96, 29.86], [3.33, 14.05, 28.89], [4.98, 1.05, 41.02], [3.3, 0.03, 40.84], [3.31, 0.04, 38.87], [4.99, 1.03, 38.0], [4.98, 16.91, 36.59], [3.31, 0.03, 35.35], [4.99, 1.03, 33.96], [5.0, 16.92, 32.57], [3.33, 0.01, 31.39], [5.08, 1.06, 29.64], [5.01, 16.92, 29.11], [6.66, 15.94, 41.02], [4.98, 14.93, 40.84], [4.99, 14.93, 38.87], [6.66, 15.92, 38.0], [6.66, 13.93, 36.59], [4.98, 14.93, 35.35], [6.66, 15.91, 33.95], [6.65, 13.91, 32.55], [4.95, 14.9, 31.3], [6.7, 15.89, 29.76], [6.58, 13.92, 29.1], [1.63, 12.96, 41.02], [6.66, 11.95, 40.84], [6.66, 11.95, 38.87], [1.63, 12.95, 38.0], [1.63, 10.95, 36.59], [6.66, 11.95, 35.35], [1.62, 12.93, 33.94], [1.61, 10.95, 32.54], [6.61, 11.93, 31.28], [1.57, 12.77, 29.43], [1.54, 10.64, 29.02], [3.3, 9.98, 41.02], [1.63, 8.97, 40.84], [1.63, 8.97, 38.87], [3.31, 9.97, 38.0], [3.31, 7.97, 36.59], [1.63, 8.97, 35.35], [3.3, 9.97, 33.94], [3.3, 7.98, 32.59], [1.62, 8.94, 31.35], [3.28, 9.86, 29.66], [3.32, 7.89, 29.14], [4.98, 12.96, 41.02], [3.3, 11.95, 40.84], [3.31, 11.95, 38.87], [4.99, 12.95, 38.0], [4.98, 10.95, 36.59], [3.31, 11.95, 35.35], [4.98, 12.93, 33.94], [4.96, 10.97, 32.54], [3.27, 11.97, 31.25], [4.93, 12.95, 29.8], [4.84, 11.03, 28.96], [6.66, 9.98, 41.02], [4.98, 8.97, 40.84], [4.99, 8.97, 38.87], [6.66, 9.97, 38.0], [6.66, 7.97, 36.59], [4.98, 8.97, 35.35], [6.65, 9.97, 33.95], [6.66, 8.0, 32.61], [4.98, 8.97, 31.3], [6.52, 9.89, 29.66], [6.62, 7.89, 29.11]], "relaxed_positions_A": [[3.13, 0.92, 6.98], [0.35, 5.81, 7.53], [4.96, 5.24, 7.92], [4.93, 7.51, 7.94], [2.76, 1.95, 8.13], [0.36, 7.99, 8.11], [2.53, 8.72, 8.36], [3.58, 3.39, 8.01], [3.18, 6.13, 8.95], [3.43, 1.19, 9.46], [5.62, 1.94, 9.0], [3.66, 7.71, 8.93], [1.22, 2.35, 8.6], [1.45, 4.76, 9.09], [5.94, 4.15, 9.47], [0.81, 6.86, 10.08], [4.19, 8.21, 10.37], [6.09, 1.83, 11.03], [1.71, 1.26, 11.18], [1.45, 3.86, 11.36], [0.59, 7.22, 11.64], [5.89, 4.04, 11.7], [3.84, 4.97, 11.8], [6.63, 8.68, 11.91], [3.36, 2.42, 12.26], [6.27, 6.15, 12.29], [4.2, 7.12, 12.38], [2.74, 3.92, 12.39], [1.94, 7.29, 12.59], [5.06, 0.92, 12.78], [0.65, 0.38, 12.99], [5.72, 2.97, 13.65], [2.37, 4.36, 13.9], [4.0, 6.96, 14.57], [1.71, 6.41, 14.77], [5.29, 0.04, 14.97], [6.09, 3.41, 15.16], [0.85, 0.22, 15.18], [2.91, 1.18, 15.26], [0.01, 4.91, 15.3], [6.7, 7.56, 15.8], [0.44, 2.36, 15.83], [2.5, 3.32, 15.92], [3.96, 0.13, 15.93], [4.77, 3.5, 16.13], [4.99, 6.06, 16.32], [2.7, 5.52, 16.53], [4.33, 8.11, 17.19], [4.33, 0.57, 17.44], [2.7, 3.16, 18.11], [4.99, 2.62, 18.31], [4.77, 5.18, 18.51], [3.96, 8.55, 18.7], [2.5, 5.36, 18.72], [0.44, 6.33, 18.8], [6.7, 1.12, 18.83], [0.01, 3.77, 19.34], [2.91, 7.5, 19.37], [0.85, 8.47, 19.46], [6.09, 5.27, 19.47], [5.29, 8.64, 19.67], [1.71, 2.27, 19.86], [4.0, 1.73, 20.07], [2.37, 4.32, 20.73], [5.72, 5.71, 20.98], [0.65, 8.31, 21.64], [5.06, 7.76, 21.85], [1.94, 1.39, 22.05], [2.76, 4.79, 22.23], [4.22, 1.59, 22.21], [6.3, 2.56, 22.39], [3.3, 6.32, 22.28], [3.43, 8.89, 23.08], [3.86, 3.76, 22.83], [5.88, 4.7, 23.01], [0.62, 1.46, 23.02], [1.47, 4.85, 23.27], [1.63, 7.4, 23.42], [6.05, 6.88, 23.65], [4.23, 0.45, 24.09], [0.93, 1.81, 24.57], [6.2, 4.54, 25.24], [1.59, 3.8, 25.45], [1.35, 7.04, 25.65], [3.86, 1.03, 25.53], [5.78, 6.72, 25.86], [3.4, 7.67, 27.26], [3.37, 2.6, 25.57], [3.68, 5.82, 25.45], [5.84, 9.06, 26.11], [0.58, 0.52, 26.51], [2.61, 6.44, 26.49], [5.24, 1.21, 26.33], [5.12, 3.41, 26.7], [0.48, 2.62, 27.3], [1.98, 5.18, 27.31], [6.48, 9.86, 6.98], [3.7, 14.74, 7.53], [1.61, 14.17, 7.92], [1.58, 16.45, 7.94], [6.11, 10.89, 8.13], [3.71, 16.93, 8.11], [5.88, 17.66, 8.36], [0.23, 12.32, 8.01], [6.53, 15.07, 8.95], [0.08, 10.12, 9.46], [2.27, 10.87, 9.0], [0.31, 16.64, 8.93], [4.58, 11.28, 8.6], [4.8, 13.7, 9.09], [2.59, 13.08, 9.47], [4.16, 15.8, 10.08], [0.84, 17.15, 10.37], [2.74, 10.77, 11.03], [5.07, 10.2, 11.18], [4.8, 12.8, 11.36], [3.94, 16.16, 11.64], [2.54, 12.97, 11.7], [0.49, 13.9, 11.8], [3.28, 17.62, 11.91], [0.01, 11.36, 12.26], [2.91, 15.09, 12.29], [0.85, 16.05, 12.38], [6.09, 12.86, 12.39], [5.29, 16.23, 12.59], [1.71, 9.86, 12.78], [4.0, 9.31, 12.99], [2.37, 11.91, 13.65], [5.72, 13.3, 13.9], [0.65, 15.89, 14.57], [5.06, 15.35, 14.77], [1.94, 8.98, 14.97], [2.74, 12.34, 15.16], [4.2, 9.15, 15.18], [6.27, 10.12, 15.26], [3.36, 13.85, 15.3], [3.34, 16.5, 15.8], [3.79, 11.29, 15.83], [5.86, 12.26, 15.92], [0.61, 9.07, 15.93], [1.41, 12.44, 16.13], [1.64, 15.0, 16.32], [6.06, 14.46, 16.53], [0.98, 17.05, 17.19], [0.98, 9.51, 17.44], [6.06, 12.1, 18.11], [1.64, 11.56, 18.31], [1.41, 14.12, 18.51], [0.61, 17.49, 18.7], [5.86, 14.3, 18.72], [3.79, 15.26, 18.8], [3.34, 10.05, 18.83], [3.36, 12.71, 19.34], [6.27, 16.44, 19.37], [4.2, 17.4, 19.46], [2.74, 14.21, 19.47], [1.94, 17.58, 19.67], [5.06, 11.21, 19.86], [0.65, 10.66, 20.07], [5.72, 13.26, 20.73], [2.37, 14.65, 20.98], [4.0, 17.24, 21.64], [1.71, 16.7, 21.85], [5.29, 10.33, 22.05], [6.12, 13.66, 22.24], [0.85, 10.51, 22.26], [2.91, 11.4, 22.2], [0.01, 15.17, 22.34], [-0.02, 17.85, 22.83], [0.53, 12.64, 22.82], [2.56, 13.61, 22.97], [3.95, 10.44, 22.99], [4.81, 13.65, 23.22], [5.01, 16.31, 23.31], [2.77, 15.76, 23.6], [1.17, 9.6, 24.45], [4.17, 10.99, 24.49], [2.64, 13.46, 25.19], [4.83, 12.9, 25.57], [4.9, 15.21, 25.42], [0.37, 10.09, 25.78], [2.71, 15.73, 25.86], [0.53, 16.26, 25.56], [-0.04, 11.66, 25.66], [6.53, 14.16, 27.16], [2.76, 0.06, 26.18], [3.63, 9.71, 26.2], [6.08, 15.6, 26.47], [1.54, 10.3, 27.02], [1.62, 12.67, 26.88], [4.23, 11.44, 27.24], [5.45, 16.73, 27.41], [1.68, 7.04, 41.01], [6.71, 6.03, 40.83], [6.71, 6.03, 38.87], [1.68, 7.02, 38.0], [1.68, 5.03, 36.58], [6.71, 6.03, 35.34], [1.69, 7.02, 33.96], [1.71, 5.02, 32.6], [6.73, 6.01, 31.37], [1.67, 7.0, 29.78], [1.72, 5.01, 29.09], [3.35, 4.06, 41.01], [1.68, 3.05, 40.83], [1.68, 3.05, 38.87], [3.36, 4.04, 38.0], [3.36, 2.05, 36.58], [1.68, 3.05, 35.34], [3.37, 4.04, 33.96], [3.38, 2.05, 32.59], [1.7, 3.08, 31.4], [3.43, 4.0, 29.72], [3.39, 2.02, 29.23], [5.03, 7.04, 41.01], [3.35, 6.03, 40.83], [3.36, 6.03, 38.87], [5.04, 7.02, 38.0], [5.03, 5.03, 36.58], [3.36, 6.03, 35.34], [5.03, 7.03, 33.97], [5.04, 5.03, 32.59], [3.39, 6.03, 31.33], [5.03, 7.04, 29.87], [5.15, 5.16, 29.04], [6.71, 4.06, 41.01], [5.03, 3.05, 40.83], [5.04, 3.05, 38.87], [6.71, 4.04, 38.0], [6.71, 2.05, 36.58], [5.03, 3.05, 35.34], [6.72, 4.04, 33.98], [6.74, 2.05, 32.58], [5.08, 3.09, 31.32], [0.07, 4.09, 29.88], [0.18, 2.21, 29.08], [1.68, 1.08, 41.01], [6.71, 0.07, 40.83], [6.71, 0.07, 38.87], [1.68, 1.07, 38.0], [1.68, 16.94, 36.58], [6.71, 0.07, 35.34], [1.69, 1.06, 33.96], [1.69, 16.94, 32.57], [6.73, 0.06, 31.3], [1.72, 1.03, 29.71], [1.7, 16.85, 29.04], [3.35, 15.98, 41.01], [1.68, 14.97, 40.83], [1.68, 14.97, 38.87], [3.36, 15.96, 38.0], [3.36, 13.96, 36.58], [1.68, 14.96, 35.34], [3.36, 15.95, 33.96], [3.34, 13.94, 32.56], [1.68, 15.02, 31.33], [3.38, 15.97, 29.84], [3.37, 14.06, 28.91], [5.03, 1.08, 41.01], [3.35, 0.07, 40.83], [3.36, 0.07, 38.87], [5.04, 1.07, 38.0], [5.03, 16.94, 36.58], [3.36, 0.07, 35.34], [5.04, 1.05, 33.94], [5.05, 16.96, 32.58], [3.36, 0.04, 31.34], [5.13, 1.1, 29.69], [5.08, 16.94, 29.12], [6.71, 15.98, 41.01], [5.03, 14.97, 40.83], [5.04, 14.97, 38.87], [6.71, 15.96, 38.0], [6.71, 13.96, 36.58], [5.03, 14.96, 35.34], [6.71, 15.95, 33.96], [6.7, 13.94, 32.56], [5.01, 14.95, 31.32], [6.73, 15.91, 29.89], [6.62, 13.98, 29.08], [1.68, 13.0, 41.01], [6.71, 11.99, 40.83], [6.71, 11.99, 38.87], [1.68, 12.98, 38.0], [1.68, 10.98, 36.58], [6.71, 11.99, 35.34], [1.67, 12.97, 33.93], [1.66, 10.99, 32.54], [6.65, 11.96, 31.29], [1.61, 12.82, 29.41], [1.58, 10.71, 29.05], [3.35, 10.02, 41.01], [1.68, 9.01, 40.83], [1.68, 9.01, 38.87], [3.36, 10.0, 38.0], [3.36, 8.01, 36.58], [1.68, 9.01, 35.34], [3.35, 10.0, 33.94], [3.35, 8.01, 32.59], [1.68, 8.98, 31.37], [3.31, 9.9, 29.68], [3.35, 7.94, 29.11], [5.03, 13.0, 41.01], [3.35, 11.99, 40.83], [3.36, 11.99, 38.87], [5.04, 12.98, 38.0], [5.03, 10.98, 36.58], [3.36, 11.99, 35.34], [5.02, 12.97, 33.95], [5.0, 11.0, 32.54], [3.32, 12.01, 31.27], [4.99, 12.98, 29.78], [4.85, 11.07, 28.96], [6.71, 10.02, 41.01], [5.03, 9.01, 40.83], [5.04, 9.01, 38.87], [6.71, 10.0, 38.0], [6.71, 8.01, 36.58], [5.03, 9.01, 35.34], [6.7, 10.0, 33.96], [6.7, 8.02, 32.59], [5.01, 9.01, 31.33], [6.56, 9.95, 29.67], [6.68, 7.98, 29.19]], "largest_force_eV_per_A": 0.073}, "notes_on_the_results": {"warnings": ["Zr₃Al₃C₅ has few states at its Fermi level, which its faces, strain or doping can therefore move, and it's calculated without spin–orbit coupling.", "The joined cell has rearranged, moving an atom of O in Y₂SiO₅ by 2.1 Å, and another search could end elsewhere."]}, "run_times": ["structure search with the learned potential PET-MAD and D3 (324 atoms): 1,348 s on 16 vCPUs (AMD EPYC).", "r²SCAN+rVV10 potentials and edges of a bulk crystal in our DFT code (32 atoms): 22 s on 16 vCPUs (Intel Xeon).", "HSE06 band edges of a bulk crystal in our DFT code (32 atoms): 7 s on 60 vCPUs (AMD EPYC).", "r²SCAN+rVV10 relaxation of a slab in our DFT code, 2 runs (324 atoms): 1,547 to 1,793 s each on 60 vCPUs (AMD EPYC, Intel Xeon).", "r²SCAN+rVV10 single point of a slab in our DFT code, 2 runs (324 atoms): 355 to 463 s each on 60 vCPUs (AMD EPYC).", "r²SCAN+rVV10 relaxation of a slab in our DFT code, 3 runs (132 to 192 atoms): 148 to 416 s each on 16 vCPUs (AMD EPYC, Intel Xeon).", "r²SCAN+rVV10 single point of a slab in our DFT code, 3 runs (132 to 192 atoms): 145 to 310 s each on 16 vCPUs (AMD EPYC, Intel Xeon)."]}